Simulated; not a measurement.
{"series": "Thermal ALD on CoSi₂(111) from Co(acac)2", "what_changes": "the co-reactant", "about": "These values are gathered from the members' own records, and the series may have further members that aren't given here. A pair of members is compared in the methods that have both. The methods disagree on it if two put it in opposite orders, each by more than any stated margin, and it's otherwise too close to tell if one is within that margin. Signs are counted likewise. A percentage is null where the mean size is within the margin. Agreement between methods doesn't show that they're right.", "quantities": [{"quantity": "the width of the film's window of self-limited growth up to 400 °C, in K (25 for each temperature in it)", "methods_and_checks": ["Our own mean-field simulations of thermal ALD on one face of the film, every 25 °C from 50 to 650 °C, with rate constants from plane-wave DFT: rev-vdW-DF2's structures and vibrations, and each functional's single points. Doses are 10 Pa of the precursor for 2 s and 100 Pa of each co-reactant for 10 s. optB88-vdW is close kin to rev-vdW-DF2, and RPBE has no dispersion, which can give a molecule a false barrier to landing. The model has only the film's own surface and buries free carbon only where a quantity says so, so it can miss the decomposition that ends a real window. It assumes that by-products never return, so that an uphill cycle can run, that a dose of Si or B limits itself, and that just one layer of a compound film can react in a cycle, and mixes freely. It also assumes that H and a co-reactant's own species don't crowd the precursor's, though in DFT's layers they do. Many windows rest on that, so a note gives rev-vdW-DF2's value with shared crowding where it differs. Each cycle has its own list of steps, whose choice can change a carbon-bearing precursor's growth hundreds of times, and decide whether there is any. A full layer can jam, since a step's products need their whole size in it, which can give a false lack of growth. Growth can be very sensitive to those sizes: making one residue 7% smaller cut one cycle's a hundredfold, and giving fragments that differ only in H their own sizes, in place of one, moved some onsets by over 200 K, in several functionals alike. Growth counts as the film's where it's near its composition, the precursor doesn't go on depositing with its residues, and no one foreign solid stays favoured, with over one atom a nm² of its foreign elements on the face, through all the doses (in unlimited growth, the precursor's) of the last cycle, or of most of the last ones where they swing. One usually is after some dose, so a real film may be impure. Growth doesn't count as self-limited where a longer dose of the precursor, or of a co-reactant with Al or Zn, was found to raise the deposit steeply, to several layers. All four functionals put every checked deposition from a halide, a carbonyl or RuO4 too far uphill, by about half of its enthalpy's mean size, so a lack of growth, or etching, may be false even where they agree. This model missed our pass mark against published processes (70% of each outcome right, and temperatures within 50 K, better than guessing their median and 75% in order). So did an earlier version, whose cases guided its changes. It ran at its own doses, on flat faces, and is fitted to no case, but wasn't built blind to any. Growth counted, self-limited or not, at any temperature that the paper tried, unless one foreign solid stayed favoured. The figures are rev-vdW-DF2's. Its new cases are too few for a pass. Of 6 processes that grew the metal, it grew it in 3, but all of those are just old cases with one more dose. In 6 that grew an oxide or a nitride, it grew no metal, but nothing else either. For 7 precursors, its temperatures of decomposition were a mean 219 K from the published ones (42% of the absolute temperature; +162 K with its sign), or 120 K (23%; +40 K) if their carbon can become graphite, against 85 K for guessing their median. Many of the published ones are only upper bounds, and one is disputed. On the old cases, which are no test of the changes, it grew the metal in 19 of the 24 that did (RPBE in 4, and rev-vdW-DF2 in 2 if every adsorbate crowds every other), and wrongly in 3 of the 11 that didn't. It was off by 78 K (16%; +58 K) in 18 lowest reported temperatures of growth, against 47 K for guessing, and by 267 K (50%; +255 K) in 8 of decomposition, or 126 K (24%; +37 K) with graphite, against 86 K. Temperatures outside 50 to 650 °C count as those ends, and without graphite 9 of the 15 precursors didn't decompose below 650 °C. Most of the processes that grew the metal burn the ligands of Ru, Rh or Ir, and none confirms the model's growth from a chloride, or of a silicide or an aluminide. The model also missed our pass mark on published processes for Co, Cu, Ni, Pt, W and four nitrides, with no silicide or aluminide among them. They were listed beforehand, but the model was then changed after runs on closely related cycles, and a few weren't calculated. In rev-vdW-DF2 it grew the metal in 13 of 15 that did (7 if every adsorbate crowds every other, and 4 in RPBE), though two of those were only a Cu precursor's own decomposition. The count stayed at 13 until more of nitrogen's steps were added, which made it 14, but that came after these results had been seen, so the gain is no test. It grew the metal in just 2 of 12 more that had been set aside as poorer tests. It grew a conducting nitride in 2 of 10 that did, and only from 450 °C. Of 28 that gave an oxide, another nitride or nothing, it wrongly grew the conductor in 11 (4 with that crowding), and nothing in 14. With O₂ or O₃ as the only co-reactant, all 12 processes of Co, Cu, Ni and W really gave oxides, but it gave the metal in 7. It was off by a mean 122 K (23% of the absolute temperature; +89 K with its sign) in 11 lowest reported temperatures of growth, most of all on the nitrides, against 79 K for guessing their median. In 11 temperatures of decomposition, many only bounds and none on Cu or Ni, it was off by 264 K (51%; +264 K), or 135 K (26%; +84 K) with graphite, against 66 K. Those figures count as 650 °C the 2 that didn't grow below that, and the 7 that didn't decompose (1 with graphite)."], "members": [{"member": "Si2Cl6 and then H2", "note": "Any metal from the precursor by itself grows at this compound face's rates, though it would soon cover the face, so such growth may be false. The precursor's carbon has no sink in the model's main runs, so any that stays shuts the face, and limits the growth by assumption. A lack of deposition by the precursor alone, or a window's upper end, is therefore no sign that it's stable. In the other limit, if its carbon can also become graphite with no barrier, which may be too easy, the precursor alone still stops up to 650 °C in rev-vdW-DF2. Other residues, or fragments that don't reach bare C, can still shut the face, so that is no sign of stability either. Each functional takes free Co(acac)2 at its own lowest spin, with 1 unpaired electron in rev-vdW-DF2, but 3 in r²SCAN+rVV10. On the face they all began from rev-vdW-DF2's spin, so one that favours another may bind it too weakly, by up to several tenths of an eV. Near or below the simulated amounts of O*, DFT's layers rebuild the face or react, so their saturation is unsure, and a real face may go on reacting.", "rev-vdW-DF2": 0.0, "r²SCAN+rVV10": 0.0, "optB88-vdW": 0.0, "RPBE": 0.0}, {"member": "Si2H6", "note": "Any metal from the precursor by itself grows at this compound face's rates, though it would soon cover the face, so such growth may be false. The precursor's carbon has no sink in the model's main runs, so any that stays shuts the face, and limits the growth by assumption. A lack of deposition by the precursor alone, or a window's upper end, is therefore no sign that it's stable. In the other limit, if its carbon can also become graphite with no barrier, which may be too easy, the precursor alone still stops up to 650 °C in rev-vdW-DF2. Other residues, or fragments that don't reach bare C, can still shut the face, so that is no sign of stability either. Each functional takes free Co(acac)2 at its own lowest spin, with 1 unpaired electron in rev-vdW-DF2, but 3 in r²SCAN+rVV10. On the face they all began from rev-vdW-DF2's spin, so one that favours another may bind it too weakly, by up to several tenths of an eV. Near or below the simulated amounts of O*, DFT's layers rebuild the face or react, so their saturation is unsure, and a real face may go on reacting.", "rev-vdW-DF2": 0.0, "r²SCAN+rVV10": 0.0, "optB88-vdW": 0.0, "RPBE": 0.0}, {"member": "Si3H8", "note": "Any metal from the precursor by itself grows at this compound face's rates, though it would soon cover the face, so such growth may be false. The precursor's carbon has no sink in the model's main runs, so any that stays shuts the face, and limits the growth by assumption. A lack of deposition by the precursor alone, or a window's upper end, is therefore no sign that it's stable. In the other limit, if its carbon can also become graphite with no barrier, which may be too easy, the precursor alone still stops up to 650 °C in rev-vdW-DF2. Other residues, or fragments that don't reach bare C, can still shut the face, so that is no sign of stability either. Each functional takes free Co(acac)2 at its own lowest spin, with 1 unpaired electron in rev-vdW-DF2, but 3 in r²SCAN+rVV10. On the face they all began from rev-vdW-DF2's spin, so one that favours another may bind it too weakly, by up to several tenths of an eV. Near or below the simulated amounts of O*, DFT's layers rebuild the face or react, so their saturation is unsure, and a real face may go on reacting.", "rev-vdW-DF2": 0.0, "r²SCAN+rVV10": 0.0, "optB88-vdW": 0.0, "RPBE": 0.0}, {"member": "SiCl4 and then H2", "note": "Any metal from the precursor by itself grows at this compound face's rates, though it would soon cover the face, so such growth may be false. The precursor's carbon has no sink in the model's main runs, so any that stays shuts the face, and limits the growth by assumption. A lack of deposition by the precursor alone, or a window's upper end, is therefore no sign that it's stable. In the other limit, if its carbon can also become graphite with no barrier, which may be too easy, the precursor alone still stops up to 650 °C in rev-vdW-DF2. Other residues, or fragments that don't reach bare C, can still shut the face, so that is no sign of stability either. Each functional takes free Co(acac)2 at its own lowest spin, with 1 unpaired electron in rev-vdW-DF2, but 3 in r²SCAN+rVV10. On the face they all began from rev-vdW-DF2's spin, so one that favours another may bind it too weakly, by up to several tenths of an eV. Near or below the simulated amounts of O*, DFT's layers rebuild the face or react, so their saturation is unsure, and a real face may go on reacting.", "rev-vdW-DF2": 0.0, "r²SCAN+rVV10": 0.0, "optB88-vdW": 0.0, "RPBE": 0.0}, {"member": "SiH2Cl2", "note": "Any metal from the precursor by itself grows at this compound face's rates, though it would soon cover the face, so such growth may be false. The precursor's carbon has no sink in the model's main runs, so any that stays shuts the face, and limits the growth by assumption. A lack of deposition by the precursor alone, or a window's upper end, is therefore no sign that it's stable. In the other limit, if its carbon can also become graphite with no barrier, which may be too easy, the precursor alone still stops up to 650 °C in rev-vdW-DF2. Other residues, or fragments that don't reach bare C, can still shut the face, so that is no sign of stability either. Each functional takes free Co(acac)2 at its own lowest spin, with 1 unpaired electron in rev-vdW-DF2, but 3 in r²SCAN+rVV10. On the face they all began from rev-vdW-DF2's spin, so one that favours another may bind it too weakly, by up to several tenths of an eV. Near or below the simulated amounts of O*, DFT's layers rebuild the face or react, so their saturation is unsure, and a real face may go on reacting.", "rev-vdW-DF2": 0.0, "r²SCAN+rVV10": 0.0, "optB88-vdW": 0.0, "RPBE": 0.0}, {"member": "SiH2I2", "note": "Any metal from the precursor by itself grows at this compound face's rates, though it would soon cover the face, so such growth may be false. The precursor's carbon has no sink in the model's main runs, so any that stays shuts the face, and limits the growth by assumption. A lack of deposition by the precursor alone, or a window's upper end, is therefore no sign that it's stable. In the other limit, if its carbon can also become graphite with no barrier, which may be too easy, the precursor alone still stops up to 650 °C in rev-vdW-DF2. Other residues, or fragments that don't reach bare C, can still shut the face, so that is no sign of stability either. Each functional takes free Co(acac)2 at its own lowest spin, with 1 unpaired electron in rev-vdW-DF2, but 3 in r²SCAN+rVV10. On the face they all began from rev-vdW-DF2's spin, so one that favours another may bind it too weakly, by up to several tenths of an eV. Near or below the simulated amounts of O*, DFT's layers rebuild the face or react, so their saturation is unsure, and a real face may go on reacting.", "rev-vdW-DF2": 0.0, "r²SCAN+rVV10": 0.0, "optB88-vdW": 0.0, "RPBE": 0.0}, {"member": "SiH3CH3", "note": "Any metal from the precursor by itself grows at this compound face's rates, though it would soon cover the face, so such growth may be false. The precursor's carbon has no sink in the model's main runs, so any that stays shuts the face, and limits the growth by assumption. A lack of deposition by the precursor alone, or a window's upper end, is therefore no sign that it's stable. In the other limit, if its carbon can also become graphite with no barrier, which may be too easy, the precursor alone still stops up to 650 °C in rev-vdW-DF2. Other residues, or fragments that don't reach bare C, can still shut the face, so that is no sign of stability either. Each functional takes free Co(acac)2 at its own lowest spin, with 1 unpaired electron in rev-vdW-DF2, but 3 in r²SCAN+rVV10. On the face they all began from rev-vdW-DF2's spin, so one that favours another may bind it too weakly, by up to several tenths of an eV. Near or below the simulated amounts of O*, DFT's layers rebuild the face or react, so their saturation is unsure, and a real face may go on reacting.", "rev-vdW-DF2": 0.0, "r²SCAN+rVV10": 0.0, "optB88-vdW": 0.0, "RPBE": 0.0}, {"member": "SiH3Cl", "note": "Any metal from the precursor by itself grows at this compound face's rates, though it would soon cover the face, so such growth may be false. The precursor's carbon has no sink in the model's main runs, so any that stays shuts the face, and limits the growth by assumption. A lack of deposition by the precursor alone, or a window's upper end, is therefore no sign that it's stable. In the other limit, if its carbon can also become graphite with no barrier, which may be too easy, the precursor alone still stops up to 650 °C in rev-vdW-DF2. Other residues, or fragments that don't reach bare C, can still shut the face, so that is no sign of stability either. Each functional takes free Co(acac)2 at its own lowest spin, with 1 unpaired electron in rev-vdW-DF2, but 3 in r²SCAN+rVV10. On the face they all began from rev-vdW-DF2's spin, so one that favours another may bind it too weakly, by up to several tenths of an eV. Near or below the simulated amounts of O*, DFT's layers rebuild the face or react, so their saturation is unsure, and a real face may go on reacting.", "rev-vdW-DF2": 0.0, "r²SCAN+rVV10": 0.0, "optB88-vdW": 0.0, "RPBE": 0.0}, {"member": "SiH3N(CH3)2", "note": "Any metal from the precursor by itself grows at this compound face's rates, though it would soon cover the face, so such growth may be false. The precursor's carbon has no sink in the model's main runs, so any that stays shuts the face, and limits the growth by assumption. A lack of deposition by the precursor alone, or a window's upper end, is therefore no sign that it's stable. In the other limit, if its carbon can also become graphite with no barrier, which may be too easy, the precursor alone still stops up to 650 °C in rev-vdW-DF2. Other residues, or fragments that don't reach bare C, can still shut the face, so that is no sign of stability either. Each functional takes free Co(acac)2 at its own lowest spin, with 1 unpaired electron in rev-vdW-DF2, but 3 in r²SCAN+rVV10. On the face they all began from rev-vdW-DF2's spin, so one that favours another may bind it too weakly, by up to several tenths of an eV. Near or below the simulated amounts of O*, DFT's layers rebuild the face or react, so their saturation is unsure, and a real face may go on reacting.", "rev-vdW-DF2": 0.0, "r²SCAN+rVV10": 0.0, "optB88-vdW": 0.0, "RPBE": 0.0}, {"member": "SiH4", "note": "Any metal from the precursor by itself grows at this compound face's rates, though it would soon cover the face, so such growth may be false. The precursor's carbon has no sink in the model's main runs, so any that stays shuts the face, and limits the growth by assumption. A lack of deposition by the precursor alone, or a window's upper end, is therefore no sign that it's stable. In the other limit, if its carbon can also become graphite with no barrier, which may be too easy, the precursor alone still stops up to 650 °C in rev-vdW-DF2. Other residues, or fragments that don't reach bare C, can still shut the face, so that is no sign of stability either. Each functional takes free Co(acac)2 at its own lowest spin, with 1 unpaired electron in rev-vdW-DF2, but 3 in r²SCAN+rVV10. On the face they all began from rev-vdW-DF2's spin, so one that favours another may bind it too weakly, by up to several tenths of an eV. Near or below the simulated amounts of O*, DFT's layers rebuild the face or react, so their saturation is unsure, and a real face may go on reacting.", "rev-vdW-DF2": 0.0, "r²SCAN+rVV10": 0.0, "optB88-vdW": 0.0, "RPBE": 0.0}, {"member": "SiH4 and then H2", "note": "Any metal from the precursor by itself grows at this compound face's rates, though it would soon cover the face, so such growth may be false. The precursor's carbon has no sink in the model's main runs, so any that stays shuts the face, and limits the growth by assumption. A lack of deposition by the precursor alone, or a window's upper end, is therefore no sign that it's stable. In the other limit, if its carbon can also become graphite with no barrier, which may be too easy, the precursor alone still stops up to 650 °C in rev-vdW-DF2. Other residues, or fragments that don't reach bare C, can still shut the face, so that is no sign of stability either. Each functional takes free Co(acac)2 at its own lowest spin, with 1 unpaired electron in rev-vdW-DF2, but 3 in r²SCAN+rVV10. On the face they all began from rev-vdW-DF2's spin, so one that favours another may bind it too weakly, by up to several tenths of an eV. Near or below the simulated amounts of O*, DFT's layers rebuild the face or react, so their saturation is unsure, and a real face may go on reacting.", "rev-vdW-DF2": 0.0, "r²SCAN+rVV10": 0.0, "optB88-vdW": 0.0, "RPBE": 0.0}, {"member": "SiHCl3 and then H2", "note": "Any metal from the precursor by itself grows at this compound face's rates, though it would soon cover the face, so such growth may be false. The precursor's carbon has no sink in the model's main runs, so any that stays shuts the face, and limits the growth by assumption. A lack of deposition by the precursor alone, or a window's upper end, is therefore no sign that it's stable. In the other limit, if its carbon can also become graphite with no barrier, which may be too easy, the precursor alone still stops up to 650 °C in rev-vdW-DF2. Other residues, or fragments that don't reach bare C, can still shut the face, so that is no sign of stability either. Each functional takes free Co(acac)2 at its own lowest spin, with 1 unpaired electron in rev-vdW-DF2, but 3 in r²SCAN+rVV10. On the face they all began from rev-vdW-DF2's spin, so one that favours another may bind it too weakly, by up to several tenths of an eV. Near or below the simulated amounts of O*, DFT's layers rebuild the face or react, so their saturation is unsure, and a real face may go on reacting.", "rev-vdW-DF2": 0.0, "r²SCAN+rVV10": 0.0, "optB88-vdW": 0.0, "RPBE": 0.0}], "agreement": {"margin": 25.0, "all methods but RPBE": {"on_each_member's_sign": {"agree": 0, "disagree": 0, "too_close_to_tell": 12}, "on_each_pair's_order": {"agree": 0, "disagree": 0, "too_close_to_tell": 66}}, "all methods": {"on_each_member's_sign": {"agree": 0, "disagree": 0, "too_close_to_tell": 12}, "on_each_pair's_order": {"agree": 0, "disagree": 0, "too_close_to_tell": 66}}, "r²SCAN+rVV10 against rev-vdW-DF2": {"on_each_member's_sign": {"agree": 0, "disagree": 0, "too_close_to_tell": 12}, "on_each_pair's_order": {"agree": 0, "disagree": 0, "too_close_to_tell": 66}, "mean_difference": 0.0, "mean_absolute_difference_as_percent_of_the_mean_size": null, "mean_absolute_difference_in_changes_between_members_as_percent_of_their_mean_size": null}, "optB88-vdW against rev-vdW-DF2": {"on_each_member's_sign": {"agree": 0, "disagree": 0, "too_close_to_tell": 12}, "on_each_pair's_order": {"agree": 0, "disagree": 0, "too_close_to_tell": 66}, "mean_difference": 0.0, "mean_absolute_difference_as_percent_of_the_mean_size": null, "mean_absolute_difference_in_changes_between_members_as_percent_of_their_mean_size": null}, "RPBE against rev-vdW-DF2": {"on_each_member's_sign": {"agree": 0, "disagree": 0, "too_close_to_tell": 12}, "on_each_pair's_order": {"agree": 0, "disagree": 0, "too_close_to_tell": 66}, "mean_difference": 0.0, "mean_absolute_difference_as_percent_of_the_mean_size": null, "mean_absolute_difference_in_changes_between_members_as_percent_of_their_mean_size": null}}}]}